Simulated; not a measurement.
{"film": "amorphous In–Ga–Zn oxide (In:Ga:Zn = 2:1:2)", "defect": "an oxygen vacancy", "series": "Oxygen vacancies in amorphous In–Ga–Zn oxide (In:Ga:Zn = 2:1:2), from site to site", "method": "Plane-wave PAW DFT in our DFT code, at the one k-point (¼, ¼, ¼) and at the film's own fixed lattice. r²SCAN found the structures, with the middle of a smooth cutoff at 330 eV in the searches and then at 540 eV. HSE06, DD-PBE0 and HISS are single points at those structures, at 510 eV. DD-PBE0 has 1/ε∞ = 0.265 of exact exchange, by the film's calculated ε∞, and HISS is a double range-separated hybrid. An even number of electrons was relaxed without spin, and then tested for a lower magnetic state in r²SCAN, but in the hybrids only at saddles with a narrow gap. \"HSE06, relaxed\" is no single point, but has each structure converged again in HSE06. At each charge DFT relaxed starting structures about the site, and for a full shell that stayed there a learned potential proposed more. The lowest form at the site was taken, which needn't be the lowest in the cell. Where hops were searched, it then settled, step by step, into any lower minimum that it reaches with its electrons kept, either over less than 0.2 eV or, if that minimum is no hop away, by a way no higher than its lowest hop. Values are for the settled form unless they say otherwise. A vacancy lies at that O site of the perfect film which is left over when all O are matched to those by the least movement, so it can move while trapped electrons stay on some of the same metals. An ionised one often settles at another site, and its main level then includes that move. Annealing, which wasn't done, would let an ionised one find lower sites and the glass close up further about it, and so raise its levels. A hop moves an O or H by over 1.5 Å to another site, or changes what an H is bonded to. It keeps any trapped electrons at every minimum and saddle on its way, and in r²SCAN has a barrier back of at least 0.15 eV. Its barrier is r²SCAN's highest saddle over the start, with no zero-point energy or correction for images. Where it has several, those within 0.1 eV of that one were tested too, and some lower ones, as where its prefactor is large. Its rate adds the waiting time over any of them that lengthens the wait by a quarter or more in some method. An untested one may still be the slowest. A rate is along that one way, and counts no time in any minimum but the start. A hop's end may fall further. A single hop may be undone, so these aren't the activation energies of diffusion. Climbing-image nudged elastic bands (NEBs) ran towards the likeliest neighbouring minima. A saddle was sought at each hump, and any that converged was relaxed down both sides, until saddles, or NEBs with no hump, joined the two ends, or a few rounds had run. The lowest hops found are given, with each sort of end in turn. Rates are from harmonic transition-state theory with quantum modes and no thermal expansion, times Skodje and Truhlar's tunnelling factor for a parabolic barrier. A prefactor is one saddle's rate divided by exp(−barrier/kT), so it includes the zero-point energy, which the barrier leaves out. Every method's rate has r²SCAN's prefactor, in which any other mode within 15 cm⁻¹ of zero counts as 15. The modes are the whole cell's, at the lower cutoff. Structures and charges are r²SCAN's. In, Ga and Zn count as bonded to O within 2.65, 2.35 and 2.5 Å, and to H within 2.45, 2.2 and 2.25. A bond to O is broken or made if it passes that by 0.15 Å on both sides. Coordinates are in Å from the O, the vacant site, the H or the middle of two H.", "film's_making": "The film is modelled by 7 cubic, periodic and stoichiometric cells of 161 atoms, with no surface and no hydrogen of their own. A learned potential cooled each from a melt, at 10 K/ps from 1,900 to 700 K, at no pressure. 1 more of this film's cells was dropped for beginning to crystallise. r²SCAN relaxed the cells to zero pressure, though a cube keeps a shear stress of about 1 GPa, and aged them: it put a vacancy (neutral, and +2) or a proton at each O, or a hydride beside each metal atom, relaxed, undid that and relaxed again, and kept any form that was over 0.04 eV lower with no O–O or metal–metal bond. A wider search can still find lower ones. A sputtered or ALD film isn't made so, and its structure may differ.", "known_errors": "At 34 sites r²SCAN's search was repeated with twice the effort and another seed. Of their 50 lowest barriers, 37 stayed within 0.05 eV. The rest moved by a median of 24%, and three several-fold, mostly as the defect began in another form. At the full cutoff and with opposite finite differences, 12 hops' r²SCAN prefactors moved by 0.08 of a decade (root mean square; 20%), but the harmonic approximation itself wasn't tested. Converged again in cells eight times as large, in r²SCAN at the lower cutoff, 61 barriers moved by 0.10 eV (root mean square; 12% of their mean), and most where the defect rearranges the film widely. Nine more had saddles whose filled level lay over r²SCAN's conduction edge or within 0.3 eV of it, and at least four of those ionised. Even with their electrons kept at the defect, the nine fell by 25% on average (17% in HSE06 at those structures), and two by over 75%. At the same structures, 31 r²SCAN barriers differed in VASP by 0.05 eV (root mean square; 6%). Against the RPA at the same structures, 36 barriers of defects with H were on average 12% lower in r²SCAN, and 7 to 8% in HSE06 and DD-PBE0, while HISS's scattered by 12%. For 24 of bare vacancies, the root mean square difference was 5% in HSE06 and DD-PBE0, 10% in r²SCAN and 14% in HISS. ", "lab_check": "We found no measured barrier or rate that is known to be this defect's, so these values are unchecked. Models of films' anneals and transistors' drift that were built on like calculations have missed their tests against measurements.", "cell": {"atoms": "In28 Ga14 Zn28 O91", "side_Å": 12.76, "film's_density_g/cm³": 6.03}, "site": "cell 5, site 114 (Ga2Zn), an O that was chosen at random, apart from its cell's others", "charges": [{"charge": "+2", "start": {"vacant_O_site_in_the_perfect_film,_which_isn't_the_chosen_one": {"its_metals_(and_how_many_O_each_has)": "Ga at 1.82 Å (4 O), Zn at 2.01 Å (5 O), In at 2.16 Å (5 O), In at 2.53 Å (6 O)", "Bader_charge_e": -1.32, "electron's_potential_energy_over_the_mean_at_O_eV": 0.33}}, "search": "21 relaxations at neighbouring places, 86 NEBs and 102 saddles, after pooling with another search in this cell", "hops": [{"hop": "the vacancy moves", "saddles_on_the_way": 3, "at_the_highest": "a rearrangement on the way", "film's_change": {"furthest_move": "O by 2.21 Å", "move_over_0.5_Å": "3 O, 2 Ga, 1 In and 1 Zn", "bonds_broken": "3 In–O, 2 Ga–O and 1 Zn–O", "bonds_made": "4 In–O, 4 Ga–O and 1 Zn–O"}, "saddle": {"its_unstable_mode_moves_most": "Ga", "moving_O's_metals": "Ga at 1.83 Å (4 O), Zn at 1.91 Å (4 O), In at 2.27 Å (5 O)", "atoms_within_3.5_Å_of_the_moving_O_xyz": "O 0.00 0.00 0.00; Ga 1.48 1.04 0.31; Zn -0.99 -1.40 -0.84; In -1.28 0.09 1.87; Ga -0.29 2.12 -1.64; O -1.81 -1.74 0.99; O -1.96 1.60 -1.18; O 2.77 -0.09 -0.38; O 1.01 2.62 -0.49; O 1.55 1.22 2.12; In 1.96 -2.12 -0.22; O -1.15 2.22 1.52; O 0.11 -3.05 -0.75; O 2.02 -2.09 1.83", "imaginary_wavenumber_cm⁻¹": 99}, "end": {"metals_about_the_emptied_site": "In2GaZn"}, "end_over_the_start_eV": {"r²SCAN": 0.24, "HSE06": 0.42, "DD-PBE0": 0.44, "HISS": 0.66, "HSE06, relaxed": 0.44}, "barrier_eV": {"r²SCAN": 0.87, "HSE06": 1.03, "DD-PBE0": 1.04, "HISS": 1.2, "HSE06, relaxed": 1.03}, "barrier's_range_across_methods": {"eV": 0.34, "percent_of_their_mean": 32}, "zero-point_change_eV": -0.05, "rates": {"100 °C": {"prefactor_THz": 22.0, "log10_of_the_rate_per_second": {"r²SCAN": 1.6, "HSE06": -0.5, "DD-PBE0": -0.7, "HISS": -2.9, "HSE06, relaxed": -0.5}, "range_in_decades": 4.5}, "250 °C": {"prefactor_THz": 18.0, "log10_of_the_rate_per_second": {"r²SCAN": 4.9, "HSE06": 3.4, "DD-PBE0": 3.3, "HISS": 1.7, "HSE06, relaxed": 3.4}, "range_in_decades": 3.2}, "400 °C": {"prefactor_THz": 17.0, "log10_of_the_rate_per_second": {"r²SCAN": 6.7, "HSE06": 5.5, "DD-PBE0": 5.5, "HISS": 4.2, "HSE06, relaxed": 5.5}, "range_in_decades": 2.5}}}, {"hop": "the vacancy moves", "saddles_on_the_way": 3, "film's_change": {"furthest_move": "O by 2.36 Å", "move_over_0.5_Å": "4 O, 3 Zn, 2 In and 1 Ga", "bonds_broken": "3 In–O and 2 Zn–O", "bonds_made": "7 In–O, 2 Ga–O and 3 Zn–O"}, "saddle": {"its_unstable_mode_moves_most": "O", "moving_O's_metals": "Ga at 1.77 Å (4 O), In at 2.06 Å (5 O)", "atoms_within_3.5_Å_of_the_moving_O_xyz": "O 0.00 0.00 0.00; Ga -0.61 0.36 1.63; In -1.40 0.31 -1.49; O -0.58 -1.56 -2.06; In 0.43 -2.70 -0.77; O 0.62 1.46 2.49; O 2.90 -0.13 -0.85; O -0.27 -1.06 2.91; O -2.42 0.40 1.92; In 2.48 1.93 -0.86; O -1.97 2.50 -0.89; O -3.36 -0.01 -0.86; Zn 3.19 -1.24 0.69", "imaginary_wavenumber_cm⁻¹": 83}, "end": {"metals_about_the_emptied_site": "In2Ga"}, "end_over_the_start_eV": {"r²SCAN": 0.46, "HSE06": 0.73, "DD-PBE0": 0.76, "HISS": 1.09, "HSE06, relaxed": 0.74}, "barrier_eV": {"r²SCAN": 0.91, "HSE06": 1.11, "DD-PBE0": 1.12, "HISS": 1.34, "HSE06, relaxed": 1.12}, "barrier's_range_across_methods": {"eV": 0.44, "percent_of_their_mean": 39}, "zero-point_change_eV": -0.06, "rates": {"100 °C": {"prefactor_THz": 90.0, "log10_of_the_rate_per_second": {"r²SCAN": 1.7, "HSE06": -1.0, "DD-PBE0": -1.2, "HISS": -4.2, "HSE06, relaxed": -1.2}, "range_in_decades": 5.9}, "250 °C": {"prefactor_THz": 73.0, "log10_of_the_rate_per_second": {"r²SCAN": 5.1, "HSE06": 3.2, "DD-PBE0": 3.1, "HISS": 0.9, "HSE06, relaxed": 3.0}, "range_in_decades": 4.2}, "400 °C": {"prefactor_THz": 66.0, "log10_of_the_rate_per_second": {"r²SCAN": 7.0, "HSE06": 5.5, "DD-PBE0": 5.4, "HISS": 3.8, "HSE06, relaxed": 5.4}, "range_in_decades": 3.3}}}, {"hop": "the vacancy moves", "saddles_on_the_way": 2, "film's_change": {"furthest_move": "O by 1.79 Å", "move_over_0.5_Å": "4 O, 1 Ga, 2 Zn and 2 In", "bonds_broken": "2 In–O, 1 Ga–O and 2 Zn–O", "bonds_made": "3 In–O, 2 Ga–O and 2 Zn–O"}, "saddle": {"its_unstable_mode_moves_most": "O", "moving_O's_metals": "Zn at 1.88 Å (4 O), In at 1.99 Å (4 O)", "atoms_within_3.5_Å_of_the_moving_O_xyz": "O 0.00 0.00 0.00; Zn -0.49 -0.47 -1.76; In -0.78 1.19 1.39; O 0.65 -2.22 -1.39; In 2.44 -1.28 -0.83; O 0.38 0.24 2.87; Zn -0.41 -2.95 0.07; O 0.17 0.69 -3.16; O -1.43 2.39 -1.69; O 1.99 2.14 1.44; O 2.79 -1.29 1.21; Ga 2.42 2.24 -0.35; O -2.09 -1.41 -2.23; O -0.58 3.26 0.92; O 3.23 0.74 -0.98", "imaginary_wavenumber_cm⁻¹": 114}, "end": {"metals_about_the_emptied_site": "In2Zn2"}, "end_over_the_start_eV": {"r²SCAN": 0.24, "HSE06": 0.39, "DD-PBE0": 0.41, "HISS": 0.57, "HSE06, relaxed": 0.4}, "barrier_eV": {"r²SCAN": 1.1, "HSE06": 1.21, "DD-PBE0": 1.23, "HISS": 1.36, "HSE06, relaxed": 1.22}, "barrier's_range_across_methods": {"eV": 0.25, "percent_of_their_mean": 21}, "zero-point_change_eV": -0.04, "rates": {"100 °C": {"prefactor_THz": 31.0, "log10_of_the_rate_per_second": {"r²SCAN": -1.4, "HSE06": -2.8, "DD-PBE0": -3.1, "HISS": -4.8, "HSE06, relaxed": -3.0}, "range_in_decades": 3.4}, "250 °C": {"prefactor_THz": 28.0, "log10_of_the_rate_per_second": {"r²SCAN": 2.8, "HSE06": 1.8, "DD-PBE0": 1.6, "HISS": 0.4, "HSE06, relaxed": 1.7}, "range_in_decades": 2.4}, "400 °C": {"prefactor_THz": 27.0, "log10_of_the_rate_per_second": {"r²SCAN": 5.2, "HSE06": 4.4, "DD-PBE0": 4.2, "HISS": 3.3, "HSE06, relaxed": 4.3}, "range_in_decades": 1.9}}}]}, {"charge": "0", "start": {"vacant_O_site_in_the_perfect_film": {"its_metals_(and_how_many_O_each_has)": "Ga at 1.82 Å (4 O), Ga at 1.87 Å (4 O), Zn at 2.01 Å (5 O)", "Bader_charge_e": -1.3, "electron's_potential_energy_over_the_mean_at_O_eV": -0.33}, "trapped_electrons": {"of_the_highest_filled_level": "Ga with 3 O has 26% (and gains 0.85 e), Zn with 4 O has 14% (and gains 0.30 e)", "closest_of_those_metals": "Ga–Zn at 2.61 Å, against 3.34 in the perfect film"}}, "search": "15 relaxations at neighbouring places, 19 NEBs and 16 saddles", "ionising": "It can give electrons to the conduction band. In r²SCAN the lowest such way found has its top 1.03 eV over the start. That is only an upper bound, and has no rate, since the band lies well over its true edge at this k-point. That way is lower than any hop that was found at this charge, so in r²SCAN it would probably ionise first.", "hops": [{"hop": "the vacancy moves", "saddles_on_the_way": 3, "film's_change": {"furthest_move": "O by 3.13 Å", "move_over_0.5_Å": "3 O and 2 Ga", "bonds_broken": "1 In–O and 4 Ga–O", "bonds_made": "1 In–O, 2 Ga–O and 1 Zn–O"}, "saddle": {"its_unstable_mode_moves_most": "O", "moving_O's_metals": "Ga at 1.82 Å (3 O), Ga at 1.89 Å (4 O), Ga at 2.07 Å (4 O)", "atoms_within_3.5_Å_of_the_moving_O_xyz": "O 0.00 0.00 0.00; Ga 0.61 -0.58 -1.61; Ga -1.52 0.66 0.90; Ga 1.61 -1.01 0.82; O -0.71 0.03 2.46; O 0.63 -2.52 1.08; O -1.76 2.38 0.24; O 0.02 -2.31 -1.92; O 0.63 0.14 -3.24; O 1.25 3.13 -0.28; O 2.05 -0.72 2.59; Zn -0.55 -3.42 -0.29; In -0.92 -2.13 2.59", "imaginary_wavenumber_cm⁻¹": 167}, "end": {"trapped_electrons": {"in_a_bond_whose_level_is_mixed_with_r²SCAN's_highest_valence_state,_or_lies_under_it": "Ga with 3 O (and gains 0.55 e), Ga with 3 O (and gains 0.66 e)", "closest_of_those_metals": "Ga–Ga at 2.38 Å, against 2.88 in the perfect film"}, "metals_about_the_emptied_site": "InGa2"}, "end_over_the_start_eV": {"r²SCAN": -0.14, "HSE06": -0.28, "DD-PBE0": -0.3, "HISS": -0.54, "HSE06, relaxed": -0.28}, "barrier_eV": {"r²SCAN": 2.38, "HSE06": 2.48, "DD-PBE0": 2.57, "HISS": 2.77, "HSE06, relaxed": 2.49}, "barrier's_range_across_methods": {"eV": 0.39, "percent_of_their_mean": 16}, "zero-point_change_eV": 0.01, "rates": {"100 °C": {"prefactor_THz": 8.5, "log10_of_the_rate_per_second": {"DD-PBE0": -21.8}}, "250 °C": {"prefactor_THz": 9.6, "log10_of_the_rate_per_second": {"DD-PBE0": -11.8}}, "400 °C": {"prefactor_THz": 10.0, "log10_of_the_rate_per_second": {"DD-PBE0": -6.2}}}, "notes": ["At the saddle, in r²SCAN, HSE06, HISS and relaxed HSE06, the highest filled level lies over the conduction edge or within 0.3 eV of it, so in a larger cell the band may take its electrons."]}]}], "note_on_the_runs": "A run of rough relaxations has up to four, with the time of all and the steps of the longest.", "run_times": ["rough r²SCAN relaxations of a search, in our DFT code, 11 runs (160 atoms): 151 to 441 s each on 8 vCPUs (AMD EPYC).", "rough r²SCAN bands, with their saddles and descents, in our DFT code, 105 runs (160 atoms): 104 to 1,385 s each on 8 vCPUs (AMD EPYC, AMD EPYC 9755, Intel Xeon).", "a rough r²SCAN saddle and its descents, in our DFT code, 2 runs (160 atoms): 276 to 355 s each on 4 vCPUs (AMD EPYC, AMD EPYC 9755).", "r²SCAN saddle search and single point, in our DFT code, 5 runs (160 atoms): 378 to 497 s each on 8 vCPUs (AMD EPYC, AMD EPYC 9755, Intel Xeon).", "single points in HSE06, DD-PBE0, HISS, with the search for lower states, in our DFT code, 6 runs (160 atoms): 37 to 56 s each on one H100.", "HSE06 saddle search and single point, in our DFT code, 3 runs (160 atoms): 28 to 33 s each on one H100.", "r²SCAN relaxation and single point, in our DFT code, 4 runs (160 atoms): 234 to 435 s each on 8 vCPUs (AMD EPYC, AMD EPYC 9755, Intel Xeon).", "HSE06 relaxation and single point, in our DFT code, 3 runs (160 atoms): 25 to 39 s each on one H100.", "the whole cell's rough r²SCAN force constants, by finite differences, in our DFT code, 4 runs (160 atoms): 163 to 201 s each on one H100.", "single points in HSE06, DD-PBE0, HISS, with the search for lower states, in our DFT code, 2 runs (160 atoms): 40 to 109 s each on one H200.", "HSE06 saddle search and single point, in our DFT code (160 atoms): 27 s on one H200.", "HSE06 relaxation and single point, in our DFT code (160 atoms): 27 s on one H200.", "the whole cell's rough r²SCAN force constants, by finite differences, in our DFT code, 2 runs (160 atoms): 146 to 162 s each on one H200."]}